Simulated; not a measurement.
{"formula": "Ta10Ge6B", "space_group": "P-31m", "property": "orbital make-up of the electronic states", "method": {"name": "r²SCAN, with Löwdin's projections of the states", "program": "our DFT code", "known_error": "In our tests on 61 crystals, our DFT code and VASP agreed within 0.05 eV on a centre and 1 point on a share nine times in ten, but another choice of orbitals often changes a share by 10 to 60% of itself, and typically moves a centre by 0.1 eV, or by 0.3 for an early metal's d and 0.7 for a metal's p."}, "notes": ["Our DFT code projects the states on free atoms' orbitals, made orthogonal by Löwdin's method, and our own script averages over energy, so counts and shares are approximate.", "A shell's centre is the mean energy of the middle 80% of its filled states, over all its element's atoms, and its marks are the means around their 10% and 90% points. Its count includes its share of the bonds, so a formally empty shell has one too.", "Energies are from the Fermi level, and states are counted down to −17 eV. A shell may have gaps between its marks, so its centre is a mean and needn't be a level. Weight in a distant band can pull a mark far out, and the centre too.", "Densities of states are of both spins, and are converged to about 5%, except beside narrow peaks and in dips. Those at the Fermi level are averaged over about 0.1 eV, so beside a steep edge they take in its tail.", "The rest of the states lies in shells that aren't named, such as most elements' outer s, or in no orbital, as between the atoms. Most metals' empty p shells aren't projected on, so their neighbours' counts and shares take in part of that weight.", "These states are calculated without spin–orbit coupling, which would split Ta 5d."], "values": {"filled_shells": {"Ta 5d": {"electrons_per_atom": 4.1, "centre_eV": -3.05, "lower_mark_eV": -7.1, "upper_mark_eV": -0.8}, "Ge 4s": {"electrons_per_atom": 1.2, "centre_eV": -10.25, "lower_mark_eV": -11.8, "upper_mark_eV": -6.3}, "Ge 4p": {"electrons_per_atom": 2.9, "centre_eV": -4.4, "lower_mark_eV": -7.3, "upper_mark_eV": -2.4}, "B 2p": {"electrons_per_atom": 2.6, "centre_eV": -3.68, "lower_mark_eV": -6.4, "upper_mark_eV": -1.9}}, "states_at_the_fermi_level_per_eV_per_atom": 0.37, "mean_states_per_eV_per_atom_in_ranges_from_the_fermi_level": {"−1.5 to 0 eV": 0.36, "−0.3 to 0 eV": 0.29, "0 to 0.3 eV": 0.51, "0 to 1.5 eV": 0.56}, "shares_at_the_fermi_level_percent": {"Ta 5d": 83, "Ge 4p": 8, "Ge 4s": 1, "B 2p": 1, "the rest": 6}, "states_at_the_fermi_level_per_eV_per_atom_of_its_element": {"Ta 5d": 0.52, "Ge 4s": 0.013, "Ge 4p": 0.086, "B 2p": 0.063}}, "structure": {"cell": {"a": 7.65, "c": 5.299}, "sites": [["Ta", "2c", "1/3", "2/3", 0], ["Ta", "2d", "1/3", "2/3", 0.5], ["Ta", "6k", 0.242, 0, 0.251], ["Ge", "6k", 0.3973, 0, 0.7465], ["B", "1a", 0, 0, 0]], "relaxed_in": "r²SCAN", "starting_structure": "a guess, made by putting other elements into another crystal's structure, and relaxing or resizing it with learned potentials"}, "ground_state": {"method": "r²SCAN", "program": "our DFT code", "energy_above_hull_meV_per_atom": 0, "magnetic_order": "none"}, "notes_on_the_results": {"notes": ["Within 1.5 eV of the Fermi level the density of states, per eV and atom and averaged over about 0.1 eV, is highest (0.80) at +1.20 eV. Within 1.5 eV of the Fermi level it is lowest (0.26) at −0.20 eV."]}, "run_times": {"this_property": ["Our DFT code, r²SCAN single point with density of states (17 atoms, 252 k-points, 1,300-point k-mesh for the density of states): 47 s on 16 vCPUs (AMD EPYC)."]}}